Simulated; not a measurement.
{"formula": "BaCuCmS3", "space_group": "Cmcm", "property": "magnetic ordering temperature, exchange couplings and magnons", "method": {"name": "r²SCAN fit to collinear orders' energies, with a classical Monte Carlo", "program": "The DFT code and UppASD 6.0.2", "known_error": "Our tests had too few crystals with such spins to give its error."}, "notes": ["The couplings are from the energies of collinear orders, with the relaxed crystal held. 12 runs were made, in cells of up to 24 atoms. The k-meshes have 20 to 48 points.", "The Curie–Weiss temperature is much rougher than an ordering temperature, and can have the wrong sign where couplings compete.", "With the same couplings, quantum spins S would have mean-field and Curie–Weiss temperatures (S + 1)/S times as large as these classical ones.", "The remaining notes are on the crystal's structure and ground state.", "Nearly all the compounds of Cm from which the hull is built are copies of like elements' compounds, so a missing competing phase is likelier than usual.", "The gap in r²SCAN is typically 20 to 30% too narrow, by our tests.", "r²SCAN can choose the wrong magnetic order, or give one to a crystal that really has none."], "caution": "Some of these results are doubtful; see the notes after them.", "structure": {"cell": {"a": 4.06, "b": 13.537, "c": 10.434}, "sites": [["Ba", "4c", 0, 0.2559, 0.25], ["Cu", "4c", 0, 0.532, 0.25], ["Cm", "4a", 0, 0, 0], ["S", "4c", 0, 0.9338, 0.25], ["S", "8f", 0, 0.3671, 0.5689]], "relaxed_in": "r²SCAN", "starting_structure": "a guess, made by putting other elements into another crystal's structure, with its cell estimated from like compounds, by learned potentials and a fit to DFT's volumes"}, "values": {"neel_temperature_K": null}, "ground_state": {"method": "r²SCAN", "program": "dft", "energy_above_hull_meV_per_atom": 0, "magnetic_order": "antiferromagnetic"}, "notes_on_the_results": {"notes": ["Because of the f moments of Cm, none of the figures below is given as a value.", "They are fitted to E = −Σ J e·e over pairs of unit vectors, so a positive J favours parallel spins. There are 4 couplings, out to 7.1 Å, which take in those of longer bonds. The model lacks a coupling between spins two steps apart along a row of neighbours, at 8.1 Å, which no order in a merely doubled cell can show. The fit misses the energies by 0.05 meV per spin, where those energies span 7.4 meV per spin. The spins are Cm 7.0 μB, by the orders' net moments. Spin–orbit coupling is left out, and the functional describes the f moments of Cm badly, so what follows may be far from the truth.", "The chief couplings in meV, each with the first atom's number of such neighbours and how their spins lie: Cm–Cm −1.85 (2 at 4.06 Å, opposed), −1.76 (2 at 5.22 Å, opposed), −0.14 (4 at 6.61 Å, parallel), −0.06 (4 at 7.07 Å, half opposed).", "All of one atom's couplings add up to: Cm +6.66 meV. In such a sum each counts as positive where it favours this order. In the model, parallel spins lie 7.3 meV per spin above this order, with the structure held.", "In the model this order is stable against every small turn, so no spiral, canting or other order lies lower. But the coupling that the model lacks, two steps along a row, can turn such an order into a spiral, and usually lowers the ordering temperature. So a spiral isn't ruled out for the crystal.", "In a classical Monte Carlo (UppASD) it orders at 8.3 K, against 26 K in mean field. In one direction its order has next to no stiffness, since its layers or chains are hardly coupled or since couplings cancel, and a lone layer or chain of such spins never quite orders. So the Monte Carlo's figure is only an estimate: the temperature at which the order spreads across the finite sample that was simulated, or across one of its layers. Whether and where the real crystal orders would depend on its anisotropy and on quantum fluctuations, which are left out. The Curie–Weiss temperature is −31 K for these classical spins.", "Magnons, by UppASD's linear spin-wave theory without anisotropy: their band is 1.9 meV wide, and long waves travel at 1.1 km/s in the fastest direction. The long waves' speed in the slowest direction couldn't be settled."]}, "run_times": {"this_property": ["r²SCAN single point, 5 runs (24 atoms, 20 k-points, spin-polarised): 29 to 52 s each on 16 vCPUs (Intel Xeon), summing to 3.4 min.", "r²SCAN single point, 7 runs (spin-polarised): from 64 s (12 atoms, 48 k-points) to 2.5 min (24 atoms, 20 k-points) on 4 vCPUs (Intel Xeon), summing to 12 min.", "UppASD, classical Heisenberg Monte Carlo temperature scan with the model's ground state and spin waves (4 spins and 24 couplings per cell, supercells of some thousands of spins): 24 s on 16 vCPUs (AMD EPYC).", "Together these used 1.8 vCPU-hours."]}}